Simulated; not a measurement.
{"formula": "AuNb8Se20", "space_group": "C2/m", "property": "Bader charges", "method": {"name": "r²SCAN+rVV10, with Bader's analysis of the density", "program": "our DFT code", "known_error": "In our tests on over 100 crystals, our DFT code's and VASP's mean charges of an element differed by 0.01 e in the median, and by about 0.3 e at most, in perchlorates, where our DFT code's match a calculation with all the electrons."}, "notes": ["Sites are numbered by element in the order of the structure's list, and are given only where an element's atoms differ by 0.05 e or more.", "A Bader charge is not an oxidation state: in a salt it's usually smaller, and in an alloy it also counts how the atoms share the space.", "Our own script averages the atoms' charges, and gives any maximum of the density on a bond between two like atoms of a non-metal or metalloid to those atoms.", "Electrons between the atoms, as in an electride, count as an atom's unless the density has a maximum there.", "The values leave out spin–orbit coupling."], "structure": {"cell": {"a": 20.441, "b": 3.463, "c": 19.475, "beta": 107.04}, "sites": [["Au", "2a", 0, 0, 0], ["Nb", "4i", 0.1715, 0, 0.8114], ["Nb", "4i", 0.2263, 0, 0.279], ["Nb", "4i", 0.3489, 0, 0.5558], ["Nb", "4i", 0.4169, 0, 0.0989], ["Se", "4i", 0.0179, 0, 0.1328], ["Se", "4i", 0.0508, 0, 0.3913], ["Se", "4i", 0.098, 0, 0.5174], ["Se", "4i", 0.1223, 0, 0.0063], ["Se", "4i", 0.1736, 0, 0.6772], ["Se", "4i", 0.2433, 0, 0.4278], ["Se", "4i", 0.2891, 0, 0.0857], ["Se", "4i", 0.303, 0, 0.8256], ["Se", "4i", 0.3629, 0, 0.6985], ["Se", "4i", 0.4277, 0, 0.2342]], "relaxed_in": "r²SCAN+rVV10", "starting_structure": "a guess, made by putting other elements into another crystal's structure, and relaxing or resizing it with learned potentials"}, "values": {"mean_charges_e": {"Au": 0.04, "Nb": 1.56, "Se": -0.62}, "charges_of_unlike_sites_e": {"Nb1": 1.44, "Nb2": 1.62, "Nb3": 1.64, "Nb4": 1.52, "Se1": -0.52, "Se2": -0.35, "Se3": -0.32, "Se4": -0.49, "Se5": -0.79, "Se6": -0.8, "Se7": -0.75, "Se8": -0.72, "Se9": -0.71, "Se10": -0.8}, "mean_basin_volumes_Å3": {"Au": 21.4, "Nb": 13.6, "Se": 26.4}}, "ground_state": {"method": "r²SCAN+rVV10", "program": "our DFT code", "energy_above_hull_meV_per_atom": 0, "magnetic_order": "ferromagnetic", "kind_of_order_is_decided_in_this_method": false}, "notes_on_the_results": {"notes": ["The remaining notes are on the crystal's structure and ground state.", "The magnetic order is undecided, since a further order might lie lower by a rougher run, and the search that included it couldn't be completed. DFT often gives a metal weak moments that the real one lacks, so this one's may not be real."]}, "run_times": {"this_property": ["Our DFT code, r²SCAN+rVV10 single point with Bader charges (29 atoms, 180 k-points, spin-polarised): 6.6 min on 16 vCPUs (Intel Xeon)."]}}